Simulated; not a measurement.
{"formula": "RaTiSi2O7", "space_group": "P-1", "property": "orbital make-up of the electronic states", "method": {"name": "r²SCAN, with Löwdin's projections of the states", "program": "our DFT code", "known_error": "In our tests on 61 crystals, our DFT code and VASP agreed within 0.05 eV on a centre and 1 point on a share nine times in ten, but another choice of orbitals often changes a share by 10 to 60% of itself, and typically moves a centre by 0.1 eV, or by 0.3 for an early metal's d and 0.7 for a metal's p."}, "notes": ["Our DFT code projects the states on free atoms' orbitals, made orthogonal by Löwdin's method, and our own script averages over energy, so counts and shares are approximate.", "A shell's centre is the mean energy of the middle 80% of its filled states, over all its element's atoms, and its marks are the means around their 10% and 90% points. Its count includes its share of the bonds, so a formally empty shell has one too.", "What a shell has below the lowest energy that is counted, as in the 2s bands of N, O and F, is left out, so its count can be short.", "Energies are from the valence-band top, and states are counted down to −12 eV. A shell may have gaps between its marks, so its centre is a mean and needn't be a level. Weight in a distant band can pull a mark far out, and the centre too.", "The shares of the highest filled and the lowest empty state are means over any states that are degenerate with them. Those within 0.3 eV can differ, since a flatter band nearby can outweigh that state.", "The rest of the states lies in shells that aren't named, such as most elements' outer s, or in no orbital, as between the atoms. Most metals' empty p shells aren't projected on, so their neighbours' counts and shares take in part of that weight.", "The empty d shell of Ra is projected on for the shares, and not for the counts.", "The d shell of Ra is wide enough to take in part of the neighbours' states, so its weight in the filled states can be too high.", "The values leave out spin–orbit coupling.", "The remaining notes are on the crystal's structure and ground state.", "Nearly all the compounds of Ra from which the hull is built are copies of like elements' compounds, so a missing competing phase is likelier than usual.", "In a wide-gap oxide of Ti, V, Nb, Ta, Mo or W, the gap in r²SCAN is typically 0 to 15% below the measured edge of absorption, by our tests."], "values": {"filled_shells": {"Ti 3d": {"electrons_per_atom": 2.1, "centre_eV": -2.41, "lower_mark_eV": -4.7, "upper_mark_eV": -1.0}, "Si 3p": {"electrons_per_atom": 0.9, "centre_eV": -4.6, "lower_mark_eV": -7.6, "upper_mark_eV": -2.0}, "O 2p": {"electrons_per_atom": 5.1, "centre_eV": -2.39, "lower_mark_eV": -5.8, "upper_mark_eV": -0.5}}, "shares_within_0.3_eV_of_the_valence_band_top_percent": {"O 2p": 96, "Ti 3d": 1, "Ra 6d": 1, "the rest": 2}, "shares_within_0.3_eV_of_the_conduction_band_bottom_percent": {"Ti 3d": 83, "O 2p": 10, "Si 3p": 2, "Ra 6d": 1, "the rest": 2}, "shares_of_the_highest_filled_state_percent": {"O 2p": 99, "the rest": 1}, "shares_of_the_lowest_empty_state_percent": {"Ti 3d": 83, "O 2p": 8, "Si 3p": 5, "Ra 6d": 2, "the rest": 3}}, "structure": {"cell": {"a": 7.08, "b": 7.083, "c": 7.587, "alpha": 114.77, "beta": 115.37, "gamma": 90.63}, "sites": [["Ra", "2i", 0.2359, 0.2638, 0.4977], ["Ti", "2i", 0.1423, 0.641, 0.287], ["Si", "2i", 0.2914, 0.8095, 0.0546], ["Si", "2i", 0.2886, 0.2341, 0.0038], ["O", "2i", 0.0834, 0.6178, 0.8699], ["O", "2i", 0.0841, 0.2015, 0.7785], ["O", "2i", 0.2071, 0.7018, 0.5484], ["O", "2i", 0.2516, 0.0286, 0.0396], ["O", "2i", 0.3319, 0.8524, 0.2966], ["O", "2i", 0.3311, 0.4446, 0.2261], ["O", "2i", 0.5035, 0.7493, 0.0337]], "relaxed_in": "r²SCAN", "starting_structure": "a guess, made by putting other elements into another crystal's structure, with its cell estimated from like compounds, by learned potentials and a fit to DFT's volumes"}, "ground_state": {"method": "r²SCAN", "program": "our DFT code", "energy_above_hull_meV_per_atom": 14, "magnetic_order": "none"}, "run_times": {"this_property": ["Our DFT code, r²SCAN single point with density of states, 2 runs (22 atoms, 4×4×4 k-mesh, 9×9×9 k-mesh for the density of states): 1.8 to 5.4 min each on 16 vCPUs (Intel Xeon).", "Of these, the runs added for the analysis of the shells (methods run: r²SCAN) used 86 vCPU-minutes.", "Of these, the runs added for the analysis of the band edges (methods run: r²SCAN) used 29 vCPU-minutes.", "A calculation may also rest on runs that weren't added for it."]}}